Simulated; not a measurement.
{"formula": "TaNb12Rh3", "space_group": "Pmmm", "property": "plasma frequency and Fermi velocity", "method": {"name": "r²SCAN", "program": "The DFT code and BoltzTraP2 26.3.1", "known_error": "In our tests on 28 metals, its plasma frequencies missed the measured ones by 13% in the median and were mostly too high, most of all in the magnets Fe and FeSn, at 1.7 and 2.6 times the measured."}, "notes": ["BoltzTraP2 interpolated the bands from 2347 irreducible k-points. The sums over the Fermi surface are at 300 K, without spin–orbit coupling. The plasma frequency is Drude's, unscreened. All electrons are taken to have one mean free path λ, which isn't calculated. Correlations that make electrons heavier are left out."], "structure": {"cell": {"a": 5.179, "b": 5.169, "c": 10.388}, "sites": [["Ta", "1a", 0, 0, 0], ["Nb", "2o", 0.5, 0.2531, 0], ["Nb", "2p", 0.5, 0.2502, 0.5], ["Nb", "2r", 0, 0.5, 0.1312], ["Nb", "2r", 0, 0.5, 0.3795], ["Nb", "4w", 0.2507, 0, 0.2517], ["Rh", "1c", 0, 0, 0.5], ["Rh", "2t", 0.5, 0.5, 0.2527]], "relaxed_in": "r²SCAN", "starting_structure": "a guess, made by putting other elements into another crystal's structure, and relaxing or resizing it with learned potentials"}, "values": {"plasma_frequency_eV": 3.16, "rms_fermi_velocity_1e5_m_per_s": 2.77, "resistivity_times_mean_free_path_1e-16_ohm_m2": 15.1, "lowest_plasma_frequency_eV": 2.47, "highest_plasma_frequency_eV": 3.49, "resistivity_times_mean_free_path_along_best_axis_1e-16_ohm_m2": 12.7, "resistivity_times_mean_free_path_along_worst_axis_1e-16_ohm_m2": 22.7}, "ground_state": {"method": "r²SCAN", "program": "dft", "energy_above_hull_meV_per_atom": 16, "magnetic_order": "none"}, "notes_on_the_results": {"notes": ["The plasma frequency is 3.49 eV along b, 3.40 along a and 2.47 along c, with a root mean square of 3.16. On their own k-mesh, these sums have 0.86 states per eV and atom at the Fermi level.", "The resistivity times λ is 12.7 × 10⁻¹⁶ Ω m² along b, 13.1 along a and 22.7 along c, with a harmonic mean of 15.1."]}, "run_times": {"this_property": ["r²SCAN single point with band energies, 12 runs (16 atoms, 180 k-points): from 13 s (bands at 64 k-points) to 50 s (bands at 320 k-points) on 16 vCPUs (AMD EPYC), summing to 6.4 min.", "BoltzTraP2, band interpolation and Boltzmann transport, 5 runs (16 atoms, 11 bands): from 3 s (343 irreducible k-points) to 31 s (2,347 irreducible k-points) on 4 vCPUs (Intel Xeon), summing to 50 s.", "Together these used 1.8 vCPU-hours."]}}